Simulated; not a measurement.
{"formula": "Pt2PTe2", "space_group": "P6_3/mmc", "property": "orbital make-up of the electronic states", "method": {"name": "r²SCAN+rVV10, with Löwdin's projections of the states", "program": "our DFT code", "known_error": "In our tests on 61 crystals, our DFT code and VASP agreed within 0.05 eV on a centre and 1 point on a share nine times in ten, but another choice of orbitals often changes a share by 10 to 60% of itself, and typically moves a centre by 0.1 eV, or by 0.3 for an early metal's d and 0.7 for a metal's p."}, "notes": ["Our DFT code projects the states on free atoms' orbitals, made orthogonal by Löwdin's method, and our own script averages over energy, so counts and shares are approximate.", "A shell's centre is the mean energy of the middle 80% of its filled states, over all its element's atoms, and its marks are the means around their 10% and 90% points. Its count includes its share of the bonds, so a formally empty shell has one too.", "Energies are from the Fermi level, and states are counted down to −12 eV, or −17 for P 3p, Te 5s and Te 5p. A shell may have gaps between its marks, so its centre is a mean and needn't be a level. Weight in a distant band can pull a mark far out, and the centre too.", "Densities of states are of both spins, and are converged to about 5%, except beside narrow peaks and in dips. Those at the Fermi level are averaged over about 0.1 eV, so beside a steep edge they take in its tail.", "The rest of the states lies in shells that aren't named, such as most elements' outer s, or in no orbital, as between the atoms. Most metals' empty p shells aren't projected on, so their neighbours' counts and shares take in part of that weight.", "These states are calculated without spin–orbit coupling, which would split Pt 5d and Te 5p."], "values": {"filled_shells": {"P 3p": {"electrons_per_atom": 3.5, "centre_eV": -4.46, "lower_mark_eV": -7.1, "upper_mark_eV": -1.1}, "Pt 5d": {"electrons_per_atom": 8.8, "centre_eV": -4.25, "lower_mark_eV": -6.4, "upper_mark_eV": -2.0}, "Te 5s": {"electrons_per_atom": 1.9, "centre_eV": -12.13, "lower_mark_eV": -13.5, "upper_mark_eV": -6.2}, "Te 5p": {"electrons_per_atom": 4.0, "centre_eV": -4.09, "lower_mark_eV": -6.8, "upper_mark_eV": -1.0}}, "states_at_the_fermi_level_per_eV_per_atom": 0.51, "mean_states_per_eV_per_atom_in_ranges_from_the_fermi_level": {"−1.5 to 0 eV": 0.39, "−0.3 to 0 eV": 0.54, "0 to 0.3 eV": 0.54, "0 to 1.5 eV": 0.5}, "shares_at_the_fermi_level_percent": {"Te 5p": 45, "Pt 5d": 32, "P 3p": 13, "Te 5s": 2, "the rest": 8}, "states_at_the_fermi_level_per_eV_per_atom_of_its_element": {"P 3p": 0.32, "Pt 5d": 0.4, "Te 5s": 0.026, "Te 5p": 0.58}}, "structure": {"cell": {"a": 3.889, "c": 16.298}, "sites": [["P", "2c", "1/3", "2/3", 0.25], ["Pt", "4e", 0, 0, 0.1674], ["Te", "4f", "1/3", "2/3", 0.5828]], "relaxed_in": "r²SCAN+rVV10", "starting_structure": "a guess, made by putting other elements into a structure that a learned potential had relaxed, and scaling its cell"}, "ground_state": {"method": "r²SCAN+rVV10", "program": "our DFT code", "energy_above_hull_meV_per_atom": 246, "magnetic_order": "none"}, "notes_on_the_results": {"notes": ["Within 1.5 eV of the Fermi level the density of states, per eV and atom and averaged over about 0.1 eV, is highest (0.61) at +1.30 eV. Within 1.5 eV of the Fermi level it is lowest (0.28) at −0.60 eV."]}, "run_times": {"this_property": ["Our DFT code, r²SCAN+rVV10 single point with density of states (10 atoms, 363 k-points, 1,600-point k-mesh for the density of states): 19 s on 16 vCPUs (Intel Xeon)."]}}